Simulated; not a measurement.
{"formula": "Hf2GaGe3", "space_group": "Amm2", "property": "Bader charges", "method": {"name": "r²SCAN, with Bader's analysis of the density", "program": "our DFT code", "known_error": "In our tests on over 100 crystals, our DFT code's and VASP's mean charges of an element differed by 0.01 e in the median, and by about 0.3 e at most, in perchlorates, where our DFT code's match a calculation with all the electrons."}, "notes": ["Sites are numbered by element in the order of the structure's list, and are given only where an element's atoms differ by 0.05 e or more.", "A Bader charge is not an oxidation state: in a salt it's usually smaller, and in an alloy it also counts how the atoms share the space.", "Our own script averages the atoms' charges, and gives any maximum of the density on a bond between two like atoms of a non-metal or metalloid to those atoms.", "Electrons between the atoms, as in an electride, count as an atom's unless the density has a maximum there.", "The values leave out spin–orbit coupling."], "structure": {"cell": {"a": 3.756, "b": 3.786, "c": 14.878}, "sites": [["Hf", "2a", 0, 0, 0], ["Hf", "2b", 0.5, 0, 0.2046], ["Ga", "2a", 0, 0, 0.3519], ["Ge", "2a", 0, 0, 0.6639], ["Ge", "2b", 0.5, 0, 0.5394], ["Ge", "2b", 0.5, 0, 0.8526]], "relaxed_in": "r²SCAN", "starting_structure": "a guess, made by putting other elements into another crystal's structure, and relaxing or resizing it with learned potentials"}, "values": {"mean_charges_e": {"Hf": 1.46, "Ga": -0.24, "Ge": -0.89}, "charges_of_unlike_sites_e": {"Ge1": -0.97, "Ge2": -0.94, "Ge3": -0.76}, "mean_basin_volumes_Å3": {"Hf": 14.4, "Ga": 16.9, "Ge": 20.0}}, "ground_state": {"method": "r²SCAN", "program": "our DFT code", "energy_above_hull_meV_per_atom": 0, "magnetic_order": "none"}, "run_times": {"this_property": ["Our DFT code, r²SCAN single point with Bader charges (6 atoms, 880 k-points): 51 s on 4 vCPUs (AMD EPYC)."]}}